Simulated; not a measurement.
{"formula": "BaAl2P2", "space_group": "P2_1/m", "property": "effective masses", "method": {"name": "r²SCAN without spin–orbit coupling or phonons, as the bare bands' conductivity masses, averaged over each edge's carriers at 300 K", "program": "The DFT code and BoltzTraP2 26.3.1"}, "notes": ["A carrier's mass is the harmonic mean over directions.", "The distance to the next band is the least at one k-point, among the states within 0.1 eV of the edge.", "Coordinates of k are in the reciprocal axes of the conventional cell."], "caution": "Some of these results are doubtful; see the notes after them.", "values": {"electron_mass_mₑ": 0.4, "electron_masses_by_direction_mₑ": {"along b": 0.16, "at 9° from the normal to the bc plane": 1.2, "at 9° from c": 1.6}, "electron_density_of_states_mass_mₑ": 0.65, "effective_density_of_conduction_states_at_300_K_per_cm3": 1.3e+19, "conduction_bottom_at": "Γ", "distance_to_the_next_conduction_band_eV": 0.36, "hole_mass_mₑ": 1.1, "hole_masses_by_direction_mₑ": {"at 3° from a": 0.74, "along b": 0.79, "at 3° from the normal to the ab plane": 9.1}, "hole_density_of_states_mass_mₑ": 1.8, "effective_density_of_valence_states_at_300_K_per_cm3": 6.3e+19, "valence_top_at": "near k = (0.4, 0, 0.4)", "distance_to_the_next_valence_band_eV": 0.04}, "structure": {"cell": {"a": 9.715, "b": 3.968, "c": 12.589, "beta": 92.52}, "sites": [["Ba", "2e", 0.0545, 0.25, 0.3447], ["Ba", "2e", 0.6502, 0.25, 0.9042], ["Al", "2e", 0.0503, 0.25, 0.9078], ["Al", "2e", 0.262, 0.25, 0.7788], ["Al", "2e", 0.4663, 0.25, 0.3409], ["Al", "2e", 0.6796, 0.25, 0.4652], ["P", "2e", 0.0982, 0.25, 0.0973], ["P", "2e", 0.193, 0.25, 0.59], ["P", "2e", 0.5975, 0.25, 0.1764], ["P", "2e", 0.6803, 0.25, 0.656]], "relaxed_in": "r²SCAN", "starting_structure": "a guess, made by putting other elements into another crystal's structure, and relaxing or resizing it with learned potentials"}, "ground_state": {"method": "r²SCAN", "program": "dft", "energy_above_hull_meV_per_atom": 55, "magnetic_order": "none"}, "notes_on_the_results": {"notes": ["The valence band comes within 0.02 eV of its top at the zone-boundary point k = (0.5, 0, 0) too.", "HSE06 puts the valence top near k = (0.39, 0.03, 0.27), so the holes' masses may differ from these.", "The gap of these bands, 0.29 eV, is well under HSE06's with spin–orbit coupling, 0.55, so a light band's mass is probably too light.", "The remaining notes are on the crystal's structure and ground state.", "Another structure of this formula, one built by analogy with a form of BaGa₂P₂, in space group P2_1/c, lies 36 meV per atom below the crystal.", "In r²SCAN, a gap as narrow as this crystal's is often half the real one, or less."], "on_the_method": {"known_error": "These bands' gap is far from HSE06's, which our tests don't cover, and a light band's mass can then be off by a factor of two or more."}}, "run_times": {"this_property": ["r²SCAN single point with band energies, 6 runs (20 atoms, 48 k-points): from 11 s (bands at 39 k-points) to 25 s (bands at 320 k-points) on 16 vCPUs (AMD EPYC), summing to 1.9 min.", "r²SCAN single point with band energies (20 atoms, 48 k-points, bands at 1 k-point): 15 s on 4 vCPUs (AMD EPYC).", "BoltzTraP2, band interpolation and Boltzmann transport (20 atoms, 5 bands, 652 irreducible k-points): 19 s on 4 vCPUs (AMD EPYC).", "Together these used 32 vCPU-minutes."]}}